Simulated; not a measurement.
{"title": "Ordered monolayers of R–PO(OH)₂ (R = dodecyl) on bare Al(111)", "method": "Plane-wave PAW DFT in VASP 6.6.1, at 0 K with no vibrations. rev-vdW-DF2 relaxed the structures, and r²SCAN+rVV10, optB88-vdW and BEEF-vdW are single points on those. The three vdW-DFs use VASP's recommended PAW datasets at 500 eV, and r²SCAN+rVV10 harder ones at 600 eV. The single points have real-space projectors, a dipole correction and on a metal a finer mesh of k-points than the relaxations. Smearing is Gaussian, of 0.15 eV on a metal and otherwise 0.03, and energies are extrapolated to none. At each density, rigid molecules with extended chains were packed from random starts, the learned potential PET-MAD-S with D3 relaxed and varied the best of those, and DFT relaxed the lowest few. The free molecule is the lowest of up to four conformers, with its chain extended. Where a layer seemed to lie too high it had a further start, which was built from a like layer with another tail or on a like face, or came from a longer search on the potential.", "known_errors": "This kind of calculation missed our marks against measured monolayers, each of which was compared at its measured density, or else at the one with the lowest energy per molecule. For 33 layers the change of work function was off by 0.5 to 0.6 eV (69 to 87%, by the functional), mostly too negative, which is about as poor as guessing one value. Only 8 of those were measured from a clean face, and there rev-vdW-DF2 was off by 0.4 eV (56%). The tilts of 22 were off by 23° (109%), mostly too large. The thicknesses of 13 were off by 18%, and the densities of 18 by 19%, both mostly too small. The energies are unchecked. A second, harder search of 55 random layers found a packing over 0.1 eV lower for 3 of them, by up to 0.3 eV (16%). It moved their changes of work function, which depend strongly on the packing, by about 0.14 eV (12%) on average, and by up to 1.6 eV. Finer k-points moved 16 layers' energies by at most 0.02 eV (0.3% on average). The layer is a perfect crystal with at most three molecules in its cell, on a flat face. So small a cell can space the heads unevenly, which overstates a layer's crowding. A real layer has disordered chains, domains and pinholes, and may rebuild the face, as thiolates do on Cu, Ag and Au by binding adatoms. The search started from the stated form of the head, with acidic protons free to move, so another form may be lower. No barrier to forming the layer, or to its falling apart, was calculated. The energies leave out the entropy that a gas loses on binding, and any solvent, so they don't by themselves say which density forms. ", "face": {"name": "bare Al(111)", "made": "The slab was cut from the bulk crystal, with 4 atomic layers. The lowest 2 are held at the bulk's places. It keeps the lattice constants of r²SCAN+rVV10, and was relaxed again in each layer's own cell.", "known_error": "This slab is thin: in single points with six more planes, three layers bound 0.05 to 0.14 eV (3 to 4%) more weakly, and their changes of work function were up to 0.1 eV (8%) more negative."}, "molecule": {"formula": "C₁₂H₂₇O₃P", "smiles": "OP(=O)(O)CCCCCCCCCCCC", "R": "dodecyl"}, "equation": "R–PO(OH)₂ → RPO₃* + H₂", "notation": "* marks what is on the face, and a negative energy is downhill from the clean face and the gas. A tilt is from the face's normal, and the thickness runs from the clean face's highest atom to each molecule's highest, both other than H, and is averaged over the cell's molecules. The change of work function is that of the vacuum level over the face, against that under the slab.", "layers": [{"molecules_per_nm²": 4.84, "area_per_molecule_Å²": 20.7, "molecules_in_the_cell": 1, "k_points": "10×10", "energy_of_the_equation_per_molecule_eV": {"rev-vdW-DF2": -4.81, "r²SCAN+rVV10": -4.97, "optB88-vdW": -5.68, "BEEF-vdW": -4.37}, "energy_per_area_in_rev-vdW-DF2_eV_per_nm²": -23.3, "change_of_work_function_eV": {"rev-vdW-DF2": -1.8, "r²SCAN+rVV10": -1.88, "optB88-vdW": -1.75, "BEEF-vdW": -1.74}, "work_function_of_the_clean_slab_eV": {"rev-vdW-DF2": 4.32, "r²SCAN+rVV10": 4.21, "optB88-vdW": 4.26, "BEEF-vdW": 4.32}, "tilt_of_each_tail_degrees": [35], "thickness_Å": 16.5, "gauche_bonds_within_the_cell's_tails": 0, "each_molecule's_bonds_to_the_face_Å": ["O–Al 1.78, O–Al 1.80, O–Al 1.82"], "packings_relaxed_with_the_potential": 64, "doubts": ["Some of these results are doubtful; see the notes after them."], "notes_on_the_results": {"doubts": ["The molecules have pulled 1 Al a cell out of the face, so they may go on to etch it."]}}, {"molecules_per_nm²": 4.15, "area_per_molecule_Å²": 24.1, "molecules_in_the_cell": 2, "k_points": "4×9", "energy_of_the_equation_per_molecule_eV": {"rev-vdW-DF2": -4.52, "r²SCAN+rVV10": -4.53, "optB88-vdW": -5.26, "BEEF-vdW": -4.15}, "energy_per_area_in_rev-vdW-DF2_eV_per_nm²": -18.7, "change_of_work_function_eV": {"rev-vdW-DF2": -1.23, "r²SCAN+rVV10": -1.34, "optB88-vdW": -1.19, "BEEF-vdW": -1.14}, "work_function_of_the_clean_slab_eV": {"rev-vdW-DF2": 4.23, "r²SCAN+rVV10": 4.15, "optB88-vdW": 4.21, "BEEF-vdW": 4.27}, "tilt_of_each_tail_degrees": [45, 38], "thickness_Å": 14.9, "gauche_bonds_within_the_cell's_tails": 0, "each_molecule's_bonds_to_the_face_Å": ["O–Al 1.79, O–Al 1.81, O–Al 1.84", "O–Al 1.78, O–Al 1.83, O–Al 1.85"], "packings_relaxed_with_the_potential": 80, "DFT's_other_packings_above_it_eV_per_molecule": [0.37, 0.37], "doubts": ["Some of these results are doubtful; see the notes after them."], "notes_on_the_results": {"doubts": ["The molecules have pulled 1 Al a cell out of the face, so they may go on to etch it."]}}, {"molecules_per_nm²": 3.63, "area_per_molecule_Å²": 27.6, "molecules_in_the_cell": 1, "k_points": "8×8", "energy_of_the_equation_per_molecule_eV": {"rev-vdW-DF2": -4.12, "r²SCAN+rVV10": -4.21, "optB88-vdW": -4.72, "BEEF-vdW": -3.84}, "energy_per_area_in_rev-vdW-DF2_eV_per_nm²": -14.9, "change_of_work_function_eV": {"rev-vdW-DF2": -1.17, "r²SCAN+rVV10": -1.25, "optB88-vdW": -1.11, "BEEF-vdW": -1.04}, "work_function_of_the_clean_slab_eV": {"rev-vdW-DF2": 4.27, "r²SCAN+rVV10": 4.17, "optB88-vdW": 4.23, "BEEF-vdW": 4.28}, "tilt_of_each_tail_degrees": [49], "thickness_Å": 13.1, "gauche_bonds_within_the_cell's_tails": 0, "each_molecule's_bonds_to_the_face_Å": ["O–Al 1.84, O–Al 1.85, O–Al 1.87"], "packings_relaxed_with_the_potential": 80, "DFT's_other_packings_above_it_eV_per_molecule": [0.0, 0.04]}], "between_the_densities": {"molecules_per_nm²_with_the_lowest_energy_per_molecule": {"rev-vdW-DF2": 4.84, "r²SCAN+rVV10": 4.84, "optB88-vdW": 4.84, "BEEF-vdW": 4.84}, "one_density_is_within_0.05_eV_of_the_lowest_in_every_method": true, "energy_of_each_added_molecule_eV": {"from 3.63 to 4.15 per nm²": {"rev-vdW-DF2": -7.3, "r²SCAN+rVV10": -6.8, "optB88-vdW": -9.1, "BEEF-vdW": -6.3}, "from 4.15 to 4.84 per nm²": {"rev-vdW-DF2": -6.6, "r²SCAN+rVV10": -7.6, "optB88-vdW": -8.2, "BEEF-vdW": -5.7}}, "note": "An added molecule's energy is a small difference between two layers, which magnifies their errors several times."}, "structure_of_one_layer": {"molecules_per_nm²": 4.84, "cell_Å": [[-4.23, -2.442, 0.0], [0.0, -4.885, 0.0], [0.0, 0.0, 42.0]], "atoms_Å": ["Al -2.82 -3.26 1.00 held", "Al -1.41 -4.07 3.30 held", "Al -0.01 0.02 5.70", "Al -2.81 -3.25 7.87", "Al -1.41 -0.81 1.00 held", "Al 0.00 -1.63 3.30 held", "Al -2.83 -4.89 5.69", "Al -1.42 -0.83 7.95", "Al 0.00 -3.26 1.00 held", "Al -2.82 -1.63 3.30 held", "Al -1.40 -2.44 5.66", "Al -0.83 -5.29 10.43", "O -4.60 -6.07 10.87", "P -3.63 -5.21 11.69", "O -2.17 -5.70 11.59", "O -3.71 -3.75 11.22", "C -4.13 -5.23 13.42", "C -4.29 -6.60 14.09", "C -4.85 -6.46 15.50", "C -5.14 -7.78 16.20", "C -5.75 -7.60 17.59", "C -6.08 -8.92 18.29", "C -6.71 -8.72 19.67", "C -7.03 -10.03 20.39", "C -7.66 -9.81 21.77", "C -7.97 -11.11 22.51", "C -8.60 -10.89 23.89", "C -8.88 -12.19 24.63", "H -3.40 -4.60 13.97", "H -5.09 -4.69 13.43", "H -3.31 -7.12 14.11", "H -4.96 -7.22 13.48", "H -5.79 -5.87 15.45", "H -4.16 -5.86 16.12", "H -5.82 -8.39 15.57", "H -4.20 -8.37 16.28", "H -6.68 -7.00 17.50", "H -5.07 -7.01 18.22", "H -5.15 -9.52 18.40", "H -6.75 -9.52 17.66", "H -7.64 -8.12 19.56", "H -6.03 -8.11 20.30", "H -7.71 -10.64 19.77", "H -6.10 -10.62 20.50", "H -8.59 -9.22 21.66", "H -6.98 -9.20 22.39", "H -8.65 -11.73 21.89", "H -7.04 -11.70 22.62", "H -7.92 -10.25 24.49", "H -9.53 -10.32 23.77", "H -9.34 -12.01 25.62", "H -9.55 -12.84 24.06", "H -7.94 -12.76 24.81"]}, "run_times": ["rev-vdW-DF2 relaxation of a molecule in VASP, with the learned potential PET-MAD-S choosing the steps, 4 runs (43 atoms): 391 to 605 s each on 32 vCPUs (AMD EPYC, Intel Xeon).", "single points of a molecule in VASP, in rev-vdW-DF2, optB88-vdW, BEEF-vdW (43 atoms): 412 s on 32 vCPUs (AMD EPYC).", "single points of a molecule in VASP, in r²SCAN+rVV10 (43 atoms): 683 s on 32 vCPUs (AMD EPYC).", "rev-vdW-DF2 relaxation of a molecule in VASP, with the learned potential PET-MAD-S choosing the steps (2 atoms): 160 s on 8 vCPUs (AMD EPYC).", "single points of a molecule in VASP, in rev-vdW-DF2, optB88-vdW, BEEF-vdW (2 atoms): 206 s on 8 vCPUs (AMD EPYC).", "single points of a molecule in VASP, in r²SCAN+rVV10 (2 atoms): 183 s on 8 vCPUs (AMD EPYC).", "search over packings with the learned potential PET-MAD-S and D3, 3 runs (53 to 57 atoms): 203 to 254 s each on 16 vCPUs (AMD EPYC, Intel Xeon).", "rev-vdW-DF2 relaxation in VASP, with the learned potential PET-MAD-S choosing the steps, 9 runs (53 to 110 atoms): 338 to 3,516 s each on 32 vCPUs (AMD EPYC, Intel Xeon).", "rev-vdW-DF2 relaxation in VASP, with the learned potential PET-MAD-S choosing the steps, 8 runs (12 to 28 atoms): 495 to 1,770 s each on 16 vCPUs (AMD EPYC, Intel Xeon).", "single points in VASP, in rev-vdW-DF2, optB88-vdW, BEEF-vdW, 4 runs (53 to 110 atoms): 932 to 1,385 s each on 32 vCPUs (AMD EPYC, Intel Xeon).", "single points in VASP, in r²SCAN+rVV10, 6 runs (12 to 110 atoms): 706 to 2,540 s each on 32 vCPUs (AMD EPYC, Intel Xeon).", "single points in VASP, in rev-vdW-DF2, with spin, 3 runs (53 to 110 atoms): 374 to 1,013 s each on 32 vCPUs (AMD EPYC, Intel Xeon).", "single points in VASP, in rev-vdW-DF2, optB88-vdW, BEEF-vdW, 4 runs (12 to 28 atoms): 534 to 1,054 s each on 16 vCPUs (AMD EPYC).", "search over packings with the learned potential PET-MAD-S and D3, 2 runs (110 atoms): 638 to 689 s each on 32 vCPUs (AMD EPYC)."]}